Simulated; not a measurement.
{"formula": "Sr2ZnGa3", "space_group": "Cm", "property": "plasma frequency and Fermi velocity", "method": {"name": "r²SCAN", "program": "The DFT code and BoltzTraP2 26.3.1", "known_error": "In our tests on 28 metals, its plasma frequencies missed the measured ones by 13% in the median and were mostly too high, most of all in the magnets Fe and FeSn, at 1.7 and 2.6 times the measured."}, "notes": ["BoltzTraP2 interpolated the bands from 1132 irreducible k-points. The sums over the Fermi surface are at 300 K, without spin–orbit coupling. The plasma frequency is Drude's, unscreened. All electrons are taken to have one mean free path λ, which isn't calculated. Correlations that make electrons heavier are left out."], "values": {"plasma_frequency_eV": 3.37, "rms_fermi_velocity_1e5_m_per_s": 5.86, "resistivity_times_mean_free_path_1e-16_ohm_m2": 26.1, "lowest_plasma_frequency_eV": 2.93, "highest_plasma_frequency_eV": 3.91, "resistivity_times_mean_free_path_along_best_axis_1e-16_ohm_m2": 19.9, "resistivity_times_mean_free_path_along_worst_axis_1e-16_ohm_m2": 33.5}, "structure": {"cell": {"a": 11.015, "b": 4.614, "c": 7.722, "beta": 134.32}, "sites": [["Sr", "2a", 0, 0, 0], ["Sr", "2a", 0.0944, 0, 0.597], ["Zn", "2a", 0.3786, 0, 0.5623], ["Ga", "2a", 0.3874, 0, 0.2034], ["Ga", "2a", 0.7086, 0, 0.0232], ["Ga", "2a", 0.7115, 0, 0.3993]], "relaxed_in": "r²SCAN", "starting_structure": "a guess, made by putting other elements into another crystal's structure, and relaxing or resizing it with learned potentials"}, "ground_state": {"method": "r²SCAN", "program": "dft", "energy_above_hull_meV_per_atom": 16, "magnetic_order": "none"}, "notes_on_the_results": {"notes": ["The plasma frequency is 3.91 eV along b, 3.18 at 22° from the normal to the bc plane and 2.93 at 22° from c, with a root mean square of 3.37. On their own k-mesh, these sums have 0.30 states per eV and atom at the Fermi level.", "The resistivity times λ is 19.9 × 10⁻¹⁶ Ω m² along b, 28.7 at 18° from a and 33.5 at 18° from the normal to the ab plane, with a harmonic mean of 26.1."]}, "run_times": {"this_property": ["r²SCAN single point with band energies (6 atoms, 320 k-points, bands at 152 k-points): 35 s on 4 vCPUs (AMD EPYC).", "r²SCAN single point with band energies, 4 runs (6 atoms, 320 k-points): from 16 s (bands at 320 k-points) to 31 s (bands at 1,132 k-points) on 16 vCPUs (AMD EPYC), summing to 91 s.", "BoltzTraP2, band interpolation and Boltzmann transport, 3 runs (6 atoms, 4 bands): from 4 s (152 irreducible k-points) to 10 s (1,132 irreducible k-points) on 4 vCPUs (AMD EPYC), summing to 18 s.", "Together these used 28 vCPU-minutes."]}}